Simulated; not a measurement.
{"title": "Electromigration through the bulk of Ta2Si: activation energies and diffusion coefficients", "crystal": {"formula": "Ta2Si", "structure": "CuAl2 type", "space group": "I4/mcm (140)", "r²SCAN conventional cell's edges in Å, and its angles": [6.166, 6.166, 5.051, 90.0, 90.0, 90.0]}, "method": "Plane-wave PAW DFT in our DFT code, in a periodic cell of 96 sites, at the perfect crystal's lattice at 0 K, with no spin–orbit coupling or zero-point energy. The learned potential PET-MAD proposed the starting structures, and gives none of the values. Structures and vibrations are r²SCAN's, without spin, with 0.25 eV of Gaussian smearing and k-points about 0.25 Å⁻¹ apart. Energies are single points on an interpolated mesh that is three times as fine, extrapolated from 0.15 eV of smearing to none, each with a search for lower electronic and magnetic states at 0.36 Å⁻¹. PBEsol and RPBE take those structures, scaled to their own volumes of the crystal. The smooth cutoff's middle is 360 eV in r²SCAN and 360 eV in the others. Each energy is corrected to zero pressure, by r²SCAN's stress and bulk modulus. Saddles are from climbing-image elastic bands, and each carrier counts only the lowest routes that were found.", "lab_check": "This method missed its lab check. The main method differed from the measured values of 12 energies of vacancies' formation and migration by 12% on average; 5 elements' activation energies of self-diffusion by 3% on average; 5 elements' diffusion coefficients at high temperatures by a factor of 6.9 on average (all too low); 7 tracers' activation energies in compounds by 27% on average (5 too high); and 4 tracers' diffusion coefficients in compounds by a factor of 110 on average (all too low). Those are in Al, Co, Cu, Mo, MoSi2, Ni2Si, Ni3Al, NiAl, TiAl and W, and we found no firm value for Ru, Rh or Ir. Only the compounds' tracers were outside our limits. Compounds were taken as exactly stoichiometric, though a slight excess of one element can move their energies by more than these misses.", "our_tests": "In r²SCAN, in five or six crystals of high symmetry, cells of over twice the size moved 24 single defects' formation energies by 2% on average (0.13 eV at most), and 10 vacancies' barriers by 2% (0.08 eV). One of those cells' 9 searches for an interstitial missed its lowest form, by 0.2 eV. Denser k-points moved such energies by under 1% on average, and prefactors by up to threefold. A second search, on another potential, repeated 20 of 20 defects' barriers, and VASP's single points differed on 13 by under 1% on average (0.04 eV at most). A search can still miss a lower form or route. ", "about": "A current moves atoms by biasing their diffusion, and this gives that diffusion through the bulk, from the listed carriers alone. Their walks' count of parallel paths can be threefold off. A narrow line's surfaces and boundaries are usually faster. An activation energy is the slope of an Arrhenius plot at 300 °C, and includes the carrier's formation. An element's D is its drift speed under a unit force on its atoms, times kT. It counts only net transport. Cycles that swap like atoms add nothing to it, so a tracer can diffuse many times faster, with a lower activation energy. The faster element's drift first changes the composition, while a void needs whole formula units to leave, whose D is that with the composition kept. The divacancy has one vacancy of each element, and an antisite's vacancy is on the sites that the antisite has joined. Defects are dilute and in equilibrium, which a real film may be far from at 400 °C or less. All methods take their entropies from r²SCAN's classical harmonic vibrations, with any under 1.0 THz raised to that, and with an even thermal expansion to first order. Electrons' and spins' entropies are left out. A compound's formation energies are effective ones: the slope of the Arrhenius plot of a defect's number at 300 °C, at a fixed composition, which is about zero for the defect that holds an excess. An excess of either element is held in solution, though a real crystal may shed it as another phase. The temperatures stand for a working chip, an accelerated test and the hottest step in making its wiring, at zero pressure. The current's force isn't calculated here.", "carriers that rest as other defects, in r²SCAN": {"Ta interstitial": "Ta on Si's site and Si interstitial"}, "by composition": {"stoichiometric": {"in the basal plane": {"each carrier's activation energy at its limiting saddle, eV": {"Si vacancy": {"r²SCAN": 9.7, "PBEsol": 9.26, "RPBE": 8.85}, "Ta vacancy": {"r²SCAN": 5.81, "PBEsol": 5.79, "RPBE": 5.31}, "Si antisite with a vacancy": {"r²SCAN": 8.48, "PBEsol": 8.32, "RPBE": 7.7}, "Ta antisite with a vacancy": {"r²SCAN": 11.83, "PBEsol": 11.19, "RPBE": 10.81}, "divacancy": {"r²SCAN": 6.81, "PBEsol": 6.52, "RPBE": 6.12}, "Si interstitial": {"r²SCAN": 7.63, "PBEsol": 7.29, "RPBE": 7.03}, "Ta interstitial": {"r²SCAN": 8.99, "PBEsol": 8.47, "RPBE": 8.49}}, "Si": {"set mainly, in r²SCAN at 300 °C, by the": "divacancy", "activation energy, eV": {"r²SCAN": 6.72, "PBEsol": 6.51, "RPBE": 6.08, "spread": "0.64 eV, or 10% of their mean size"}, "r²SCAN prefactor, cm²/s": 0.8, "r²SCAN activation volume, in atoms' volumes": 1.2, "log10 of D, in cm²/s": {"100 °C": {"r²SCAN": -91.0, "PBEsol": -88.2, "RPBE": -82.4, "spread": 8.6}, "300 °C": {"r²SCAN": -59.2, "PBEsol": -57.5, "RPBE": -53.7, "spread": 5.5}, "400 °C": {"r²SCAN": -50.4, "PBEsol": -49.0, "RPBE": -45.8, "spread": 4.6}}}, "Ta": {"set mainly, in r²SCAN at 300 °C, by the": "Ta vacancy", "activation energy, eV": {"r²SCAN": 5.81, "PBEsol": 5.79, "RPBE": 5.31, "spread": "0.49 eV, or 9% of their mean size"}, "r²SCAN prefactor, cm²/s": 0.07, "r²SCAN activation volume, in atoms' volumes": 1.09, "log10 of D, in cm²/s": {"100 °C": {"r²SCAN": -79.6, "PBEsol": -79.3, "RPBE": -72.9, "spread": 6.7}, "300 °C": {"r²SCAN": -52.2, "PBEsol": -52.0, "RPBE": -47.9, "spread": 4.3}, "400 °C": {"r²SCAN": -44.6, "PBEsol": -44.5, "RPBE": -40.9, "spread": 3.7}}}, "whole formula units": {"set mainly, in r²SCAN at 300 °C, by the": "divacancy", "activation energy, eV": {"r²SCAN": 6.72, "PBEsol": 6.51, "RPBE": 6.08, "spread": "0.64 eV, or 10% of their mean size"}, "r²SCAN prefactor, cm²/s": 2.0, "r²SCAN activation volume, in atoms' volumes": 1.2, "log10 of D, in cm²/s": {"100 °C": {"r²SCAN": -90.5, "PBEsol": -87.7, "RPBE": -81.9, "spread": 8.6}, "300 °C": {"r²SCAN": -58.7, "PBEsol": -57.0, "RPBE": -53.2, "spread": 5.5}, "400 °C": {"r²SCAN": -49.9, "PBEsol": -48.5, "RPBE": -45.3, "spread": 4.6}}}}, "along c": {"each carrier's activation energy at its limiting saddle, eV": {"Si vacancy": {"r²SCAN": 4.14, "PBEsol": 3.9, "RPBE": 3.71}, "Ta vacancy": {"r²SCAN": 5.81, "PBEsol": 5.79, "RPBE": 5.31}, "Si antisite with a vacancy": {"r²SCAN": 8.08, "PBEsol": 7.9, "RPBE": 7.34}, "Ta antisite with a vacancy": {"r²SCAN": 7.83, "PBEsol": 7.24, "RPBE": 7.09}, "divacancy": {"r²SCAN": 5.97, "PBEsol": 5.86, "RPBE": 5.41}, "Si interstitial": {"r²SCAN": 6.38, "PBEsol": 6.14, "RPBE": 5.9}, "Ta interstitial": {"r²SCAN": 8.94, "PBEsol": 8.42, "RPBE": 8.41}}, "Si": {"set mainly, in r²SCAN at 300 °C, by the": "Si vacancy", "activation energy, eV": {"r²SCAN": 4.14, "PBEsol": 3.9, "RPBE": 3.71, "spread": "0.43 eV, or 11% of their mean size"}, "r²SCAN prefactor, cm²/s": 0.4, "r²SCAN activation volume, in atoms' volumes": 0.46, "log10 of D, in cm²/s": {"100 °C": {"r²SCAN": -56.2, "PBEsol": -53.0, "RPBE": -50.5, "spread": 5.7}, "300 °C": {"r²SCAN": -36.7, "PBEsol": -34.6, "RPBE": -33.0, "spread": 3.7}, "400 °C": {"r²SCAN": -31.3, "PBEsol": -29.5, "RPBE": -28.1, "spread": 3.2}}}, "Ta": {"set mainly, in r²SCAN at 300 °C, by the": "Ta vacancy", "activation energy, eV": {"r²SCAN": 5.83, "PBEsol": 5.83, "RPBE": 5.35, "spread": "0.48 eV, or 8% of their mean size"}, "r²SCAN prefactor, cm²/s": 0.09, "r²SCAN activation volume, in atoms' volumes": 1.09, "log10 of D, in cm²/s": {"100 °C": {"r²SCAN": -79.7, "PBEsol": -79.3, "RPBE": -73.0, "spread": 6.7}, "300 °C": {"r²SCAN": -52.3, "PBEsol": -51.9, "RPBE": -47.8, "spread": 4.5}, "400 °C": {"r²SCAN": -44.7, "PBEsol": -44.3, "RPBE": -40.8, "spread": 3.9}}}, "whole formula units": {"set mainly, in r²SCAN at 300 °C, by the": "Ta vacancy", "activation energy, eV": {"r²SCAN": 5.83, "PBEsol": 5.83, "RPBE": 5.35, "spread": "0.48 eV, or 8% of their mean size"}, "r²SCAN prefactor, cm²/s": 0.1, "r²SCAN activation volume, in atoms' volumes": 1.09, "log10 of D, in cm²/s": {"100 °C": {"r²SCAN": -79.6, "PBEsol": -79.1, "RPBE": -72.8, "spread": 6.8}, "300 °C": {"r²SCAN": -52.1, "PBEsol": -51.7, "RPBE": -47.6, "spread": 4.5}, "400 °C": {"r²SCAN": -44.5, "PBEsol": -44.1, "RPBE": -40.6, "spread": 3.9}}}}}, "0.2 at.% more Si": {"in the basal plane": {"each carrier's activation energy at its limiting saddle, eV": {"Si vacancy": {"r²SCAN": 11.51, "PBEsol": 10.93, "RPBE": 10.47}, "Ta vacancy": {"r²SCAN": 4.9, "PBEsol": 4.95, "RPBE": 4.51}, "Si antisite with a vacancy": {"r²SCAN": 4.85, "PBEsol": 4.98, "RPBE": 4.47}, "Ta antisite with a vacancy": {"r²SCAN": 16.36, "PBEsol": 15.36, "RPBE": 14.83}, "divacancy": {"r²SCAN": 7.72, "PBEsol": 7.35, "RPBE": 6.92}, "Si interstitial": {"r²SCAN": 5.81, "PBEsol": 5.62, "RPBE": 5.42}, "Ta interstitial": {"r²SCAN": 9.9, "PBEsol": 9.31, "RPBE": 9.29}}, "Si": {"set mainly, in r²SCAN at 300 °C, by the": "Si antisite with a vacancy", "activation energy, eV": {"r²SCAN": 4.86, "PBEsol": 5.02, "RPBE": 4.48, "spread": "0.54 eV, or 11% of their mean size"}, "r²SCAN prefactor, cm²/s": 4e-06, "r²SCAN activation volume, in atoms' volumes": 1.23, "log10 of D, in cm²/s": {"100 °C": {"r²SCAN": -70.9, "PBEsol": -72.6, "RPBE": -65.8, "spread": 6.8}, "300 °C": {"r²SCAN": -48.1, "PBEsol": -49.1, "RPBE": -44.7, "spread": 4.4}, "400 °C": {"r²SCAN": -41.7, "PBEsol": -42.5, "RPBE": -38.9, "spread": 3.6}}}, "Ta": {"set mainly, in r²SCAN at 300 °C, by the": "Ta vacancy", "activation energy, eV": {"r²SCAN": 4.9, "PBEsol": 4.95, "RPBE": 4.51, "spread": "0.44 eV, or 9% of their mean size"}, "r²SCAN prefactor, cm²/s": 0.003, "r²SCAN activation volume, in atoms' volumes": 1.0, "log10 of D, in cm²/s": {"100 °C": {"r²SCAN": -68.7, "PBEsol": -69.4, "RPBE": -63.4, "spread": 6.0}, "300 °C": {"r²SCAN": -45.6, "PBEsol": -46.0, "RPBE": -42.1, "spread": 3.9}, "400 °C": {"r²SCAN": -39.2, "PBEsol": -39.6, "RPBE": -36.2, "spread": 3.4}}}, "whole formula units": {"set mainly, in r²SCAN at 300 °C, by the": "Si antisite with a vacancy", "activation energy, eV": {"r²SCAN": 4.86, "PBEsol": 5.02, "RPBE": 4.48, "spread": "0.54 eV, or 11% of their mean size"}, "r²SCAN prefactor, cm²/s": 1e-05, "r²SCAN activation volume, in atoms' volumes": 1.22, "log10 of D, in cm²/s": {"100 °C": {"r²SCAN": -70.5, "PBEsol": -72.2, "RPBE": -65.3, "spread": 6.9}, "300 °C": {"r²SCAN": -47.6, "PBEsol": -48.7, "RPBE": -44.2, "spread": 4.5}, "400 °C": {"r²SCAN": -41.2, "PBEsol": -42.0, "RPBE": -38.4, "spread": 3.6}}}}, "along c": {"each carrier's activation energy at its limiting saddle, eV": {"Si vacancy": {"r²SCAN": 5.95, "PBEsol": 5.57, "RPBE": 5.32}, "Ta vacancy": {"r²SCAN": 4.9, "PBEsol": 4.95, "RPBE": 4.51}, "Si antisite with a vacancy": {"r²SCAN": 4.45, "PBEsol": 4.56, "RPBE": 4.12}, "Ta antisite with a vacancy": {"r²SCAN": 12.36, "PBEsol": 11.42, "RPBE": 11.12}, "divacancy": {"r²SCAN": 6.88, "PBEsol": 6.7, "RPBE": 6.22}, "Si interstitial": {"r²SCAN": 4.57, "PBEsol": 4.46, "RPBE": 4.29}, "Ta interstitial": {"r²SCAN": 9.85, "PBEsol": 9.25, "RPBE": 9.22}}, "Si": {"set mainly, in r²SCAN at 300 °C, by the": "Si interstitial", "activation energy, eV": {"r²SCAN": 4.56, "PBEsol": 4.46, "RPBE": 4.26, "spread": "0.30 eV, or 7% of their mean size"}, "r²SCAN prefactor, cm²/s": 0.001, "r²SCAN activation volume, in atoms' volumes": 0.37, "log10 of D, in cm²/s": {"100 °C": {"r²SCAN": -64.5, "PBEsol": -63.1, "RPBE": -60.4, "spread": 4.1}, "300 °C": {"r²SCAN": -43.0, "PBEsol": -42.1, "RPBE": -40.5, "spread": 2.5}, "400 °C": {"r²SCAN": -37.0, "PBEsol": -36.2, "RPBE": -34.9, "spread": 2.1}}}, "Ta": {"set mainly, in r²SCAN at 300 °C, by the": "Si antisite with a vacancy", "activation energy, eV": {"r²SCAN": 4.47, "PBEsol": 4.59, "RPBE": 4.14, "spread": "0.45 eV, or 10% of their mean size"}, "r²SCAN prefactor, cm²/s": 2e-05, "r²SCAN activation volume, in atoms' volumes": 0.99, "log10 of D, in cm²/s": {"100 °C": {"r²SCAN": -65.0, "PBEsol": -66.4, "RPBE": -60.4, "spread": 6.0}, "300 °C": {"r²SCAN": -44.0, "PBEsol": -44.9, "RPBE": -40.9, "spread": 4.0}, "400 °C": {"r²SCAN": -38.1, "PBEsol": -38.8, "RPBE": -35.5, "spread": 3.3}}}, "whole formula units": {"set mainly, in r²SCAN at 300 °C, by the": "Si antisite with a vacancy", "activation energy, eV": {"r²SCAN": 4.49, "PBEsol": 4.59, "RPBE": 4.22, "spread": "0.37 eV, or 8% of their mean size"}, "r²SCAN prefactor, cm²/s": 4e-05, "r²SCAN activation volume, in atoms' volumes": 0.88, "log10 of D, in cm²/s": {"100 °C": {"r²SCAN": -65.1, "PBEsol": -66.2, "RPBE": -61.0, "spread": 5.2}, "300 °C": {"r²SCAN": -43.9, "PBEsol": -44.7, "RPBE": -41.0, "spread": 3.7}, "400 °C": {"r²SCAN": -38.0, "PBEsol": -38.7, "RPBE": -35.5, "spread": 3.2}}}}}, "0.2 at.% more Ta": {"in the basal plane": {"each carrier's activation energy at its limiting saddle, eV": {"Si vacancy": {"r²SCAN": 7.57, "PBEsol": 7.29, "RPBE": 6.9}, "Ta vacancy": {"r²SCAN": 6.87, "PBEsol": 6.77, "RPBE": 6.29}, "Si antisite with a vacancy": {"r²SCAN": 12.74, "PBEsol": 12.26, "RPBE": 11.6}, "Ta antisite with a vacancy": {"r²SCAN": 6.5, "PBEsol": 6.27, "RPBE": 5.92}, "divacancy": {"r²SCAN": 5.75, "PBEsol": 5.53, "RPBE": 5.14}, "Si interstitial": {"r²SCAN": 9.76, "PBEsol": 9.26, "RPBE": 8.98}, "Ta interstitial": {"r²SCAN": 7.92, "PBEsol": 7.49, "RPBE": 7.51}}, "Si": {"set mainly, in r²SCAN at 300 °C, by the": "divacancy", "activation energy, eV": {"r²SCAN": 5.65, "PBEsol": 5.52, "RPBE": 5.1, "spread": "0.55 eV, or 10% of their mean size"}, "r²SCAN prefactor, cm²/s": 0.05, "r²SCAN activation volume, in atoms' volumes": 1.14, "log10 of D, in cm²/s": {"100 °C": {"r²SCAN": -77.7, "PBEsol": -76.1, "RPBE": -70.3, "spread": 7.4}, "300 °C": {"r²SCAN": -51.0, "PBEsol": -50.0, "RPBE": -46.3, "spread": 4.7}, "400 °C": {"r²SCAN": -43.6, "PBEsol": -42.8, "RPBE": -39.6, "spread": 4.0}}}, "Ta": {"set mainly, in r²SCAN at 300 °C, by the": "divacancy", "activation energy, eV": {"r²SCAN": 5.65, "PBEsol": 5.52, "RPBE": 5.1, "spread": "0.55 eV, or 10% of their mean size"}, "r²SCAN prefactor, cm²/s": 0.03, "r²SCAN activation volume, in atoms' volumes": 1.14, "log10 of D, in cm²/s": {"100 °C": {"r²SCAN": -78.0, "PBEsol": -76.4, "RPBE": -70.6, "spread": 7.4}, "300 °C": {"r²SCAN": -51.3, "PBEsol": -50.3, "RPBE": -46.6, "spread": 4.7}, "400 °C": {"r²SCAN": -43.9, "PBEsol": -43.1, "RPBE": -39.9, "spread": 4.0}}}, "whole formula units": {"set mainly, in r²SCAN at 300 °C, by the": "Ta antisite with a vacancy", "activation energy, eV": {"r²SCAN": 6.5, "PBEsol": 6.27, "RPBE": 5.93, "spread": "0.57 eV, or 9% of their mean size"}, "r²SCAN prefactor, cm²/s": 0.3, "r²SCAN activation volume, in atoms' volumes": 0.81, "log10 of D, in cm²/s": {"100 °C": {"r²SCAN": -88.2, "PBEsol": -85.2, "RPBE": -80.6, "spread": 7.6}, "300 °C": {"r²SCAN": -57.6, "PBEsol": -55.7, "RPBE": -52.6, "spread": 5.0}, "400 °C": {"r²SCAN": -49.1, "PBEsol": -47.5, "RPBE": -44.9, "spread": 4.2}}}}, "along c": {"each carrier's activation energy at its limiting saddle, eV": {"Si vacancy": {"r²SCAN": 2.01, "PBEsol": 1.93, "RPBE": 1.76}, "Ta vacancy": {"r²SCAN": 6.87, "PBEsol": 6.77, "RPBE": 6.29}, "Si antisite with a vacancy": {"r²SCAN": 12.34, "PBEsol": 11.84, "RPBE": 11.25}, "Ta antisite with a vacancy": {"r²SCAN": 2.5, "PBEsol": 2.32, "RPBE": 2.21}, "divacancy": {"r²SCAN": 4.9, "PBEsol": 4.88, "RPBE": 4.44}, "Si interstitial": {"r²SCAN": 8.51, "PBEsol": 8.1, "RPBE": 7.86}, "Ta interstitial": {"r²SCAN": 7.88, "PBEsol": 7.44, "RPBE": 7.44}}, "Si": {"set mainly, in r²SCAN at 300 °C, by the": "Si vacancy", "activation energy, eV": {"r²SCAN": 2.01, "PBEsol": 1.93, "RPBE": 1.76, "spread": "0.25 eV, or 13% of their mean size"}, "r²SCAN prefactor, cm²/s": 0.002, "r²SCAN activation volume, in atoms' volumes": 0.34, "log10 of D, in cm²/s": {"100 °C": {"r²SCAN": -29.8, "PBEsol": -28.8, "RPBE": -26.4, "spread": 3.4}, "300 °C": {"r²SCAN": -20.3, "PBEsol": -19.7, "RPBE": -18.2, "spread": 2.1}, "400 °C": {"r²SCAN": -17.7, "PBEsol": -17.2, "RPBE": -15.9, "spread": 1.8}}}, "Ta": {"set mainly, in r²SCAN at 300 °C, by the": "Ta antisite with a vacancy", "activation energy, eV": {"r²SCAN": 2.5, "PBEsol": 2.32, "RPBE": 2.21, "spread": "0.29 eV, or 13% of their mean size"}, "r²SCAN prefactor, cm²/s": 0.0003, "r²SCAN activation volume, in atoms' volumes": 0.29, "log10 of D, in cm²/s": {"100 °C": {"r²SCAN": -37.4, "PBEsol": -35.1, "RPBE": -33.5, "spread": 3.9}, "300 °C": {"r²SCAN": -25.6, "PBEsol": -24.1, "RPBE": -23.0, "spread": 2.6}, "400 °C": {"r²SCAN": -22.3, "PBEsol": -21.1, "RPBE": -20.2, "spread": 2.1}}}, "whole formula units": {"set mainly, in r²SCAN at 300 °C, by the": "Ta antisite with a vacancy", "activation energy, eV": {"r²SCAN": 2.5, "PBEsol": 2.32, "RPBE": 2.21, "spread": "0.29 eV, or 13% of their mean size"}, "r²SCAN prefactor, cm²/s": 0.0004, "r²SCAN activation volume, in atoms' volumes": 0.29, "log10 of D, in cm²/s": {"100 °C": {"r²SCAN": -37.2, "PBEsol": -34.9, "RPBE": -33.3, "spread": 3.9}, "300 °C": {"r²SCAN": -25.4, "PBEsol": -23.9, "RPBE": -22.9, "spread": 2.5}, "400 °C": {"r²SCAN": -22.1, "PBEsol": -20.9, "RPBE": -20.0, "spread": 2.1}}}}}}, "for reference, copper, calculated alike": {"set mainly, in r²SCAN at 300 °C, by the": "Cu vacancy", "activation energy, eV": {"r²SCAN": 1.96, "PBEsol": 2.07, "RPBE": 1.68, "spread": "0.39 eV, or 20% of their mean size"}, "r²SCAN prefactor, cm²/s": 0.05, "r²SCAN activation volume, in atoms' volumes": 0.83, "log10 of D, in cm²/s": {"100 °C": {"r²SCAN": -27.8, "PBEsol": -29.3, "RPBE": -24.1, "spread": 5.2}, "300 °C": {"r²SCAN": -18.6, "PBEsol": -19.5, "RPBE": -16.1, "spread": 3.4}, "400 °C": {"r²SCAN": -16.0, "PBEsol": -16.8, "RPBE": -13.9, "spread": 2.9}}}, "doubts": ["Some of these results are doubtful; see the notes after them."], "notes_on_the_results": {"doubts": ["For the Si vacancy: The potential's search left paths untried or unsettled that might be lower in the basal plane.", "For the Si antisite with a vacancy: The potential's search left paths untried or unsettled that might be lower.", "For the Ta antisite with a vacancy: The potential's search left paths untried or unsettled that might be lower in the basal plane.", "For the Ta interstitial: The potential's search left paths untried or unsettled that might be lower in the basal plane."]}}